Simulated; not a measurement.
{"series": "Slip in rock-salt PbSe", "what_changes": "the fault or slip", "about": "These values are gathered from the members' own records, and the series may have further members that aren't given here. A pair of members is compared in the methods that have both. The methods disagree on it if two put it in opposite orders, each by more than any stated margin, and it's otherwise too close to tell if one is within that margin. Signs are counted likewise. A percentage is null where the mean size is within the margin. Agreement between methods doesn't show that they're right.", "quantities": [{"quantity": "the highest energy on the straight path, in mJ/m²", "methods_and_checks": ["r²SCAN relaxed a member in the DFT code, with plane waves and PAW, and any other functional is a single point on that structure, scaled to its own volume but for HSE06 and TASK. The energy of slip hasn't been checked against measurements."], "members": [{"member": "slip by 1/2[1 -1 0] on (1 1 0)", "note": "Bonds far from the fault changed by up to 0.10 Å (3%), so the crystal is soft or unstable, and the energy depends on the cell's height.", "r2SCAN": 355.0, "HSE06": 315.0, "PBEsol": 403.0, "LDA": 460.0}, {"member": "slip by 1/2[1 -1 0] on (1 1 1)", "note": "Bonds far from the fault changed by up to 0.13 Å (4%), so the crystal is soft or unstable, and the energy depends on the cell's height.", "r2SCAN": 476.0, "HSE06": 460.0, "PBEsol": 587.0, "LDA": 657.0}, {"member": "slip by 1/2[1 1 0] on (0 0 1)", "r2SCAN": 274.0, "HSE06": 282.0, "PBEsol": 301.0, "LDA": 323.0}, {"member": "slip by 1/6[-1 -1 2] on (1 1 1)", "note": "Bonds far from the fault changed by up to 0.13 Å (4%), so the crystal is soft or unstable, and the energy depends on the cell's height.", "r2SCAN": 295.0, "HSE06": 291.0, "PBEsol": 332.0, "LDA": 365.0}], "agreement": {"margin": 5.0, "all methods": {"on_each_member's_sign": {"agree": 4, "disagree": 0}, "on_each_pair's_order": {"agree": 6, "disagree": 0}}, "HSE06 against r2SCAN": {"on_each_member's_sign": {"agree": 4, "disagree": 0}, "on_each_pair's_order": {"agree": 6, "disagree": 0}, "mean_difference": -13.0, "mean_absolute_difference_as_percent_of_the_mean_size": 4.9, "mean_absolute_difference_in_changes_between_members_as_percent_of_their_mean_size": 23.4}, "PBEsol against r2SCAN": {"on_each_member's_sign": {"agree": 4, "disagree": 0}, "on_each_pair's_order": {"agree": 6, "disagree": 0}, "mean_difference": 55.8, "mean_absolute_difference_as_percent_of_the_mean_size": 15.9, "mean_absolute_difference_in_changes_between_members_as_percent_of_their_mean_size": 39.5}, "LDA against r2SCAN": {"on_each_member's_sign": {"agree": 4, "disagree": 0}, "on_each_pair's_order": {"agree": 6, "disagree": 0}, "mean_difference": 101.0, "mean_absolute_difference_as_percent_of_the_mean_size": 28.9, "mean_absolute_difference_in_changes_between_members_as_percent_of_their_mean_size": 64.7}}}]}